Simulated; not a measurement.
{"property": "local vibrational modes of a defect", "host": "silicon", "formula": "Si", "defect": "S on a site of Si paired with an interstitial N", "symbol": "S_Si–N_i", "charge": "+1", "space_group_of_the_host": "Fd-3m", "series": ["Local modes of an interstitial N paired with another defect, in silicon", "Local modes of S_Si–N_i in silicon, by charge", "Local modes of S_Si–N_i(+1) across hosts"], "method": "Every value is calculated by DFT, and not measured, in the plane-wave PAW program VASP 6.6.1, and is in the meta-GGA r²SCAN unless it's under another method's name. The cell has 216 sites, on the lattice of r²SCAN in our DFT code, with one mean-value k-point, a cutoff of 500 eV and the PAW files N_GW_new, S_GW and Si. Its charge has a uniform background, and its forces no correction for that. Each run began with a rough one in PBEsol, from neutral atoms, whose mismatch in charge can set off a BRMIX warning there. The form and spin that it starts from were the lowest at this charge in HSE06, in a search of many sites, shapes and spins in our DFT code, on an earlier build, in which this charge is stable for some Fermi levels. That leaves out states whose carrier spreads into the host's bands. Such a search misses a lower form in about 4% of cases. r²SCAN relaxed that start, and moved each light atom (N#2 and S#1) by ±0.02 Å along three axes. The other force constants began as the perfect supercell's in r²SCAN, with guessed springs for new bonds. Those that a local mode needs were then calculated, by further moves along it, until at least 95% of it lay along calculated moves. That analysis is by our own code. To compare methods, r²SCAN, the screened hybrid HSE06 and the GGAs PBEsol and RPBE were each set to relax the defect in a cell of 64 sites with one k-point, and to move it there along the highest of those modes, up to three (only the highest of a degenerate set), allowing for a small change in their shape. All keep that one lattice. Each method's own would change its values. There is no dispersion term, spin–orbit coupling, temperature or zero-point expansion of the lattice.", "lab_check": "For modes of heavier atoms, r²SCAN passed a check against 45 measured lines in semiconductors, with none in an oxide. It found no mode for one. Its harmonic values of the rest were 2.0% off on average and 9% at worst, and its changes between defects in one host were 8% off, with the right sign in 269 of the 270 that were over 3%. HSE06 was about 2% off, and PBEsol and RPBE 3 to 4% too low. Over both H and heavier atoms, 45 isotope shifts were 4.6% off. Most of the measured lines were read in abstracts, reviews and tables, and no mode in a gap of the host's bands was among them.", "known_error": "In four defects in silicon, a 2×2×2 k-mesh changed the local modes in this cell by at most 1.3%. But it changed the two of H beside Pt by 6% and 25%, and H beside Ag didn't converge on it, so a defect with a deep level and a soft bond can be much further off. Harder PAW files at 950 eV changed 115 defects' modes by 0.5% on average and 7% at most. Moving every atom changed three defects' by at most 0.2%. A mode near a band's edge can count as local in one cell and not in another, and one can be missed if it's weakly localised, above all in a gap, or if it lies mostly on a displaced neighbour. Under 1,000 cm⁻¹ HSE06's values, which come from its forces, are now and then rough. ", "definitions": "A local mode here lies outside the perfect crystal's phonon bands (over 1% above their top, or in a gap and 2.5% clear of them), and has at least 30% of its kinetic energy on the light atoms and their neighbours. The defect's other atoms may have modes of their own, which are given apart, and only where they were calculated and lie over 2% above the bands. The point group is that of the atoms within about 3 Å of the defect, to 0.05 Å. Modes that it makes degenerate are given as one, at their mean, since the cell's shape and its k-points can split them, and can lower the point group too. Wavenumbers are harmonic unless they're called anharmonic, and are for each element's commonest isotope. Whether a mode shows in infrared absorption or Raman scattering isn't calculated. A light atom's force constants and own wavenumbers are with every other atom held, along its three principal axes, and aren't lines of a spectrum. Its quartiles are those of the wavenumbers among which its kinetic energy along that axis is shared once all atoms move. Inside the host's bands these are rough, since they rest mostly on the perfect crystal's force constants, and are no sharp lines. A small v is a vacancy.", "structure_in_r²SCAN": {"shape": "One S lies on a 4-fold site of Si, with 3 Si at 2.30 to 2.33 Å. One N lies between the sites, with 3 Si at 1.71 to 1.76 Å. Those two atoms are 4.60 Å apart. Of the host's other atoms, these have drawn apart: Si–Si from 2.36 to 3.14 Å.", "point_group": "Cs", "atoms_Å": {"S#1": "0.000 0.000 0.000", "N#2": "-3.132 -3.133 1.245", "Si#3": "-4.287 -4.287 1.762", "Si#4": "-2.632 -2.632 -0.337", "Si#5": "-1.925 -1.924 1.676", "Si#6": "1.285 1.285 1.404", "Si#7": "1.263 -1.456 -1.307", "Si#8": "-1.456 1.263 -1.307"}, "largest_force_left_eV/Å": 0.007}, "electrons_in_r²SCAN": {"net_spin_μB": 0, "least_gap_within_one_spin_at_the_k_point_eV": 0.94, "energies_of_other_net_spins_above_it_unrelaxed_with_64_sites_and_one_k_point_eV": {"2 μB": 0.95}}, "top_of_the_host's_phonon_bands_in_r²SCAN": "519 cm⁻¹, from the force constants of a perfect cell of 216 sites.", "local_modes": [{"r²SCAN_wavenumber_cm⁻¹": 1046, "degeneracy": 1, "lies": "101% above the host's phonon bands", "shares_of_its_kinetic_energy": {"N#2": 0.81, "Si#3": 0.08, "Si#4": 0.06, "Si#5": 0.04}, "moves_for_a_longest_of_1": {"N#2": "0.64 0.64 -0.43", "Si#3": "-0.15 -0.15 0.06", "Si#4": "-0.05 -0.05 0.18", "Si#5": "-0.10 -0.10 -0.05"}, "changes_of_bonds_with_those_moves": {"N#2–Si#3": 1.21, "N#2–Si#4": -0.96, "N#2–Si#5": -0.93}, "direction_of_N#2's_move": "10° from a ⟨111⟩ direction", "isotopes_in_r²SCAN": [{"change": "¹⁵N in place of ¹⁴N at N#2", "wavenumber_cm⁻¹": 1017, "shift_cm⁻¹": -28.7}], "by_method_with_64_sites_and_one_k_point_cm⁻¹": {"r²SCAN": 1057, "HSE06": 1071, "PBEsol": 1027, "RPBE": 1023}, "methods'_range_as_%_of_their_mean": 4.6}, {"r²SCAN_wavenumber_cm⁻¹": 688, "degeneracy": 1, "lies": "33% above the host's phonon bands", "shares_of_its_kinetic_energy": {"N#2": 0.61, "Si#4": 0.29, "Si#3": 0.05, "Si#5": 0.03}, "moves_for_a_longest_of_1": {"N#2": "0.34 0.34 0.88", "Si#3": "-0.14 -0.14 0.02", "Si#4": "0.07 0.07 -0.48", "Si#5": "-0.11 -0.11 -0.02"}, "changes_of_bonds_with_those_moves": {"N#2–Si#3": 0.39, "N#2–Si#4": 1.09, "N#2–Si#5": -0.84}, "direction_of_N#2's_move": "26° from a ⟨111⟩ direction", "isotopes_in_r²SCAN": [{"change": "¹⁵N in place of ¹⁴N at N#2", "wavenumber_cm⁻¹": 675, "shift_cm⁻¹": -13.8}, {"change": "³⁰Si in place of ²⁸Si at Si#4", "wavenumber_cm⁻¹": 682, "shift_cm⁻¹": -6.6}], "by_method_with_64_sites_and_one_k_point_cm⁻¹": {"r²SCAN": 707, "HSE06": 719, "PBEsol": 689, "RPBE": 682}, "methods'_range_as_%_of_their_mean": 5.2}, {"r²SCAN_wavenumber_cm⁻¹": 603, "degeneracy": 1, "lies": "16% above the host's phonon bands", "motion": "It's mostly a motion of other atoms, with under a tenth of its kinetic energy on N#2 and S#1.", "shares_of_its_kinetic_energy": {"Si#5": 0.51, "Si#4": 0.19, "Si#3": 0.15, "N#2": 0.08}, "moves_for_a_longest_of_1": {"N#2": "0.00 -0.01 -0.57", "Si#3": "-0.37 -0.37 0.16", "Si#4": "-0.14 -0.14 -0.58", "Si#5": "0.51 0.51 0.70"}, "changes_of_bonds_with_those_moves": {"N#2–Si#3": 0.71, "N#2–Si#5": 1.01}, "isotopes_in_r²SCAN": [{"change": "¹⁵N in place of ¹⁴N at N#2", "wavenumber_cm⁻¹": 601, "shift_cm⁻¹": -1.9}, {"change": "³⁰Si in place of ²⁸Si at Si#5", "wavenumber_cm⁻¹": 592, "shift_cm⁻¹": -10.3}], "by_method_with_64_sites_and_one_k_point_cm⁻¹": {"r²SCAN": 605, "HSE06": 612, "PBEsol": 580, "RPBE": 586}, "methods'_range_as_%_of_their_mean": 5.5}], "light_atoms_in_r²SCAN": [{"atom": "N#2", "neighbours_Å": {"Si#3": 1.713, "Si#4": 1.733, "Si#5": 1.762}, "principal_axes": [{"axis": "-0.64 -0.64 0.42", "force_constant_eV/Å²": 46.9, "own_wavenumber_cm⁻¹": 954, "quartiles_cm⁻¹": [1050, 1050, 1050]}, {"axis": "0.29 0.30 0.91", "force_constant_eV/Å²": 17.3, "own_wavenumber_cm⁻¹": 580, "quartiles_cm⁻¹": [340, 690, 690]}, {"axis": "-0.71 0.71 0.00", "force_constant_eV/Å²": 3.21, "own_wavenumber_cm⁻¹": 250, "quartiles_cm⁻¹": [180, 260, 260]}]}, {"atom": "S#1", "neighbours_Å": {"Si#6": 2.296, "Si#7": 2.329, "Si#8": 2.329}, "principal_axes": [{"axis": "0.49 0.51 0.71", "force_constant_eV/Å²": 10.0, "own_wavenumber_cm⁻¹": 292, "quartiles_cm⁻¹": [200, 290, 360]}, {"axis": "0.71 -0.70 0.00", "force_constant_eV/Å²": 9.01, "own_wavenumber_cm⁻¹": 277, "quartiles_cm⁻¹": [190, 290, 330]}, {"axis": "0.50 0.50 -0.71", "force_constant_eV/Å²": 4.7, "own_wavenumber_cm⁻¹": 200, "quartiles_cm⁻¹": [140, 170, 220]}]}], "bonds_by_method_with_64_sites_and_one_k_point_Å": {"mean from N#2 to Si#3, Si#4 and Si#5": {"r²SCAN": 1.731, "HSE06": 1.728, "PBEsol": 1.74, "RPBE": 1.745}, "mean from S#1 to Si#6, Si#7 and Si#8": {"r²SCAN": 2.32, "HSE06": 2.314, "PBEsol": 2.33, "RPBE": 2.333}}, "host_crystal": {"primitive_cell_Å": ["0.0000 2.7221 -2.7221", "-2.7221 -2.7221 0.0000", "0.0000 2.7221 2.7221"], "supercell_matrices": {"216 sites": [[-3, -6, -3], [-3, 0, 3], [-3, 0, -3]], "64 sites": [[-2, -4, -2], [-2, 0, 2], [-2, 0, -2]]}}, "run_times": ["r²SCAN relaxation, force constants and local modes, in VASP, in the main cell (217 atoms): 4,745 s on 32 vCPUs (AMD EPYC).", "r²SCAN relaxation and displacements, in VASP, in the small cell (65 atoms): 402 s on 16 vCPUs (AMD EPYC).", "HSE06 relaxation and displacements, in VASP, in the small cell (65 atoms): 792 s on 16 vCPUs (Intel Xeon).", "PBEsol relaxation and displacements, in VASP, in the small cell (65 atoms): 143 s on 16 vCPUs (AMD EPYC).", "RPBE relaxation and displacements, in VASP, in the small cell (65 atoms): 206 s on 16 vCPUs (AMD EPYC).", "r²SCAN single point at another spin, in VASP, in the small cell (65 atoms): 74 s on 16 vCPUs (AMD EPYC)."]}